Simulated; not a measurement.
{"material": "P4₂/mnm TaO₂(110) on I-42d ZnSiAs₂(100)", "family": "metals on semiconductors and insulators", "design": {"substrate": "ZnSiAs2", "film": "TaO2", "fit": 1}, "method": "One abrupt interface between two stoichiometric slabs in vacuum, at 0 K, with the film strained to the substrate. Indices are on the axes of each space group's standard setting. Each crystal was relaxed beforehand in r²SCAN+rVV10 in VASP. The learned potential PET-MAD ranked its faces and endings, and with D3 chose the arrangement, and but for magnetic metals and some other magnets set the film's thinning and inner displacements and each slab's far face, which DFT holds as they are. r²SCAN+rVV10 in our DFT code (PAW, 480 eV, dipole correction) relaxed up to 6 Å on each side of the interface, and the same atoms of each slab alone, for up to three pairs of endings. The values are those of the pair with the highest work of separation less the cost of its two cuts, which is the potential's less what the bare slabs gain in DFT. Band edges are those of the unstrained bulk crystals in HSE06, plus any spin–orbit shift from r²SCAN in VASP, lined up by the atoms' potentials in each slab's middle, and followed to the interface along any field there.", "check_against_measurements": {"summary": "The barriers were compared with published measurements on 249 pairs, whatever face was measured and with a pair's two barriers related by its measured gap, and were 0.45 eV off for electrons and 0.53 for holes (root mean square), with the largest misses on wide gaps. Their differences between two substrates under one metal beat predicting none, though for electrons only narrowly without the gaps of over 5 eV, but those between two metals on one substrate didn't: they were 0.44 eV off against 0.38, though 70% of those measured at 0.2 eV or more had the right sign. The works were compared with those of 62 pairs, mostly from liquid drops on ceramics or glass and then raised by 28% (the median by which the solid metals' calculated surface energies exceed their liquids' measured surface tensions), and were 0.76 J/m² too high on average, most of all on nitrides, SiC and diamond, and their differences were worse than predicting none (1.04 against 0.54 J/m²). The dipole is unchecked. Where two metals' barriers were calculated to differ by 0.65 eV or more, the measured difference was typically a third of that, so a ranking of metals is the calculation's, and may not hold in real contacts. The 25 electron barriers that were calculated at 0.6 eV or less, with 1.5 eV or more for holes, were 0.5 eV too low on average. About a fifth of the library was added after this comparison: most of its magnets, ordered alloys and semimetals, every crystal of over 24 atoms, and those with Pr, Nd or a noble gas. Eleven electron barriers with those metals, seven of them Cr's, were then 0.77 eV off, or 0.43 without Cr on BN, which was 2.2 eV too low. Three more were stopped unfinished.", "properties": {"electron barrier": {"bar": "missed, with an error in a change of substrate of 0.63 eV, against a bar of 0.40 and 1.31 for predicting no change", "least_change_taken_as_resolved": "0.65 eV"}, "hole barrier": {"bar": "missed, with an error in a change of substrate of 0.80 eV, against a bar of 0.40 and 1.71 for predicting no change", "least_change_taken_as_resolved": "0.8 eV"}}, "failed": {"a barrier's change between two metals on one substrate": "an error of 0.44 eV, against a bar of 0.40 and 0.38 for predicting no change", "work of separation": "an error in a change of 1.04 J/m², against a bar of 0.45 and 0.54 for predicting no change"}}, "warnings": ["Nothing tests how far the two crystals would react in time, or whether this interface could be grown. Other faces, endings or oxygen contents can give very different values."], "caution": "Some of these results are doubtful; see the notes after them.", "substrate": {"formula": "ZnSiAs2", "space_group": "I-42d", "lattice_lengths_A": [5.592, 5.592, 10.902], "face": "(100)", "cells_in_the_ending": 1, "outer_planes_before_relaxing": "As₂, Zn₂Si₂ at 1.4 Å, As₄ at 2.8 Å (the cut goes through a plane of As₄, and leaves it partly filled, with As₂)", "on_the_relaxed_bare_face": "each element's outermost atom lies at a depth of 0.0 Å for As, 1.5 Å for Si and 1.6 Å for Zn", "hse06_gap_eV": 1.69, "r2scan_rvv10_gap_without_spin_orbit_coupling_eV": 1.37, "spin_orbit_coupling_included": true, "bare_ionisation_energy_eV": 5.29, "bare_electron_affinity_eV": 3.59}, "film": {"formula": "TaO2", "space_group": "P4_2/mnm", "lattice_lengths_A": [4.948, 4.948, 2.853], "face": "(110)", "cells_in_the_ending": 1, "outer_planes_before_relaxing": "O, Ta₂O₂ at 1.5 Å", "on_the_relaxed_bare_face": "each element's outermost atom lies at a depth of 0.0 Å for O and 1.2 Å for Ta", "note": "The lattice lengths are the unstrained crystal's, and the bare levels the strained film's.", "bare_work_function_eV": 3.86}, "fit": "6 cells of TaO₂(110) on 2 of ZnSiAs₂(100), with [001] along [010], in 121.9 Å² and 272 atoms; the film is strained by +3.9% and −2.0% in the plane and +0.5% along its normal", "values": {"electron_barrier_eV": 0.65, "hole_barrier_eV": 1.04, "work_of_separation_J_per_m2": 0.86, "shortest_distance_across_A": 1.67, "interface_dipole_eV": -0.39}, "standard_errors": {}, "definitions": {"electron_barrier_eV": "The substrate's conduction edge less the Fermi level.", "hole_barrier_eV": "The Fermi level less the substrate's valence edge.", "work_of_separation_J_per_m2": "The energy to part the interface into two relaxed slabs, with the film still strained.", "shortest_distance_across_A": "The shortest distance between an atom of the substrate and one of the film.", "interface_dipole_eV": "How far joining raises the film's levels against the substrate's, from where a common vacuum level puts them."}, "search": ["the learned potential PET-MAD, with D3's dispersion, relaxed 32 placings, and has a work of separation of 0.85 J/m² for this one", "ZnSiAs₂ ends, before relaxing and in one cell of its face, in As₂, Zn₂Si₂ at 1.4 Å, As₄ at 2.8 Å (the cut goes through a plane of As₄, and leaves it partly filled, with As₂)", "TaO₂ ends, before relaxing and in one cell of its face, in O, Ta₂O₂ at 1.5 Å"], "other_endings": [], "bonding": "shortest distance across 1.67 Å (O–Si, the film's atom first); contacts within 1.17 times their covalent radii and 0.7 Å of both atoms' shortest: O–Si 1.6 per nm² at 1.67–1.72 Å, O–Zn 3.3 per nm² at 1.92–2.16 Å, Ta–As 8.2 per nm² at 2.63–3.33 Å, Ta–Si 0.8 per nm² at 2.92 Å", "structure": {"cell_A": [[5.592, 0.0, 0.0], [0.0, 21.804, 0.0], [0.0, 0.0, 50.4]], "symbols": "As As Zn Zn Si Si As As As As Zn Zn Si Si As As As As Zn Zn Si Si As As As As Zn Zn Si Si As As As As Zn Zn Si Si As As As As Zn Zn Si Si As As As As Zn Zn Si Si As As As As Zn Zn Si Si As As As As Zn Zn Si Si As As As As Zn Zn Si Si As As As As Zn Zn Si Si As As As As Zn Zn Si Si As As As As Zn Zn Si Si As As As As Zn Zn Si Si As As As As Zn Zn Si Si As As As As Zn Zn Si Si As As O Ta Ta O O O O Ta Ta O O O O Ta Ta O O O O Ta Ta O O O O Ta Ta O O O O Ta Ta O O O O Ta Ta O O O O Ta Ta O O O O Ta Ta O O O O Ta Ta O O O O Ta Ta O O O O Ta Ta O O O O Ta Ta O O O O Ta Ta O O O O Ta Ta O O O O Ta Ta O O O O Ta Ta O O O O Ta Ta O O O O Ta Ta O O O O Ta Ta O O O O Ta Ta O O O O Ta Ta O O O O Ta Ta O O O O Ta Ta O O O", "substrate_atoms": 128, "positions_from_the_learned_potential_A": [[1.09, 0.59, 7.18], [4.82, 9.71, 7.34], [2.11, 6.35, 8.98], [0.36, 2.21, 8.84], [2.85, 10.7, 8.66], [0.4, 8.13, 8.82], [1.54, 9.56, 10.26], [4.31, 6.88, 9.98], [4.02, 1.4, 10.0], [1.39, 4.14, 10.01], [5.53, 10.97, 11.45], [2.88, 8.11, 11.54], [5.54, 5.44, 11.41], [2.77, 2.78, 11.44], [4.19, 4.09, 12.78], [1.47, 1.36, 12.85], [1.33, 6.81, 12.85], [4.19, 9.54, 12.92], [2.8, 5.45, 14.25], [5.59, 2.73, 14.25], [2.8, 10.9, 14.25], [5.59, 8.18, 14.25], [1.4, 9.54, 15.58], [4.26, 6.81, 15.65], [4.12, 1.36, 15.65], [1.4, 4.09, 15.72], [5.59, 10.9, 17.05], [2.8, 8.18, 17.05], [5.59, 5.45, 17.05], [2.8, 2.73, 17.05], [4.19, 4.09, 18.37], [1.47, 1.36, 18.44], [1.33, 6.81, 18.44], [4.19, 9.54, 18.52], [2.8, 5.45, 19.84], [5.59, 2.73, 19.84], [2.8, 10.9, 19.84], [5.59, 8.18, 19.84], [1.4, 9.54, 21.17], [4.26, 6.81, 21.24], [4.12, 1.36, 21.24], [1.4, 4.09, 21.31], [5.59, 10.9, 22.64], [2.8, 8.18, 22.64], [5.59, 5.45, 22.64], [2.8, 2.73, 22.64], [4.2, 4.09, 24.03], [1.42, 1.4, 24.05], [1.35, 6.81, 24.08], [4.21, 9.5, 24.17], [2.81, 5.49, 25.52], [5.58, 2.73, 25.55], [2.84, 10.88, 25.52], [0.03, 8.16, 25.52], [1.09, 9.9, 26.81], [4.27, 6.85, 27.01], [4.02, 1.24, 26.9], [1.5, 4.04, 27.02], [5.35, 21.45, 28.11], [3.97, 8.57, 28.8], [5.44, 5.15, 28.22], [2.43, 2.28, 28.4], [4.42, 3.25, 29.26], [1.5, 8.68, 28.9], [1.09, 11.49, 7.18], [4.82, 20.61, 7.34], [2.11, 17.26, 8.98], [0.36, 13.11, 8.84], [2.85, 21.61, 8.66], [0.4, 19.03, 8.82], [1.54, 20.46, 10.26], [4.31, 17.78, 9.98], [4.02, 12.3, 10.0], [1.39, 15.04, 10.01], [5.53, 0.07, 11.45], [2.88, 19.01, 11.54], [5.54, 16.34, 11.41], [2.77, 13.68, 11.44], [4.19, 14.99, 12.78], [1.47, 12.26, 12.85], [1.33, 17.72, 12.85], [4.19, 20.44, 12.92], [2.8, 16.35, 14.25], [5.59, 13.63, 14.25], [2.8, 21.8, 14.25], [5.59, 19.08, 14.25], [1.4, 20.44, 15.58], [4.26, 17.72, 15.65], [4.12, 12.26, 15.65], [1.4, 14.99, 15.72], [5.59, 21.8, 17.05], [2.8, 19.08, 17.05], [5.59, 16.35, 17.05], [2.8, 13.63, 17.05], [4.19, 14.99, 18.37], [1.47, 12.26, 18.44], [1.33, 17.72, 18.44], [4.19, 20.44, 18.52], [2.8, 16.35, 19.84], [5.59, 13.63, 19.84], [2.8, 21.8, 19.84], [5.59, 19.08, 19.84], [1.4, 20.44, 21.17], [4.26, 17.72, 21.24], [4.12, 12.26, 21.24], [1.4, 14.99, 21.31], [5.59, 21.8, 22.64], [2.8, 19.08, 22.64], [5.59, 16.35, 22.64], [2.8, 13.63, 22.64], [4.22, 14.97, 23.97], [1.52, 12.17, 24.01], [1.32, 17.72, 23.99], [4.16, 20.5, 23.98], [2.8, 16.37, 25.35], [5.58, 13.46, 25.33], [2.78, 0.01, 25.34], [5.58, 19.18, 25.25], [1.39, 20.45, 26.63], [4.21, 17.93, 26.61], [4.13, 12.31, 26.92], [1.43, 14.82, 26.66], [4.94, 10.93, 28.75], [2.71, 19.14, 28.17], [0.08, 16.43, 27.6], [2.92, 13.86, 28.23], [4.1, 15.7, 29.05], [1.17, 17.56, 29.21], [2.64, 2.03, 43.22], [2.65, 20.19, 41.64], [4.04, 2.01, 41.93], [4.04, 21.67, 42.04], [4.04, 18.7, 42.03], [2.64, 2.02, 40.44], [2.64, 20.19, 39.8], [2.64, 2.02, 38.3], [4.04, 20.19, 38.23], [4.03, 18.14, 38.35], [4.03, 0.44, 38.34], [2.64, 20.19, 36.76], [2.64, 2.02, 36.28], [2.59, 20.2, 34.71], [3.99, 2.02, 34.75], [4.03, 21.74, 34.83], [4.04, 18.67, 34.76], [2.58, 1.82, 33.24], [2.66, 20.34, 32.73], [2.56, 2.03, 31.22], [4.09, 20.29, 31.23], [4.03, 18.22, 31.28], [4.05, 0.54, 31.18], [2.68, 20.18, 29.83], [2.64, 16.56, 43.22], [2.65, 12.92, 41.64], [4.04, 16.55, 41.93], [4.04, 14.4, 42.04], [4.04, 11.43, 42.03], [2.64, 16.55, 40.44], [2.64, 12.92, 39.8], [2.64, 16.56, 38.3], [4.04, 12.92, 38.23], [4.03, 10.87, 38.35], [4.03, 14.98, 38.34], [2.64, 12.92, 36.76], [2.64, 16.56, 36.28], [2.72, 12.92, 34.76], [4.06, 16.59, 34.75], [4.03, 14.54, 34.78], [4.03, 11.31, 34.78], [2.63, 16.59, 33.27], [2.54, 12.9, 32.82], [2.67, 16.62, 31.23], [3.95, 13.02, 31.32], [3.98, 10.91, 31.32], [3.96, 14.96, 31.6], [2.57, 13.09, 29.67], [2.64, 9.3, 43.22], [2.65, 5.65, 41.64], [4.04, 9.28, 41.93], [4.04, 7.14, 42.04], [4.04, 4.17, 42.03], [2.64, 9.28, 40.44], [2.64, 5.65, 39.8], [2.64, 9.29, 38.3], [4.04, 5.65, 38.23], [4.03, 3.6, 38.35], [4.03, 7.71, 38.34], [2.64, 5.65, 36.76], [2.64, 9.29, 36.28], [2.59, 5.66, 34.72], [4.12, 9.24, 34.74], [4.05, 7.2, 34.77], [4.05, 4.1, 34.79], [2.63, 9.27, 33.29], [2.76, 5.65, 32.71], [2.61, 9.44, 31.36], [4.18, 5.07, 31.22], [4.0, 3.36, 32.02], [4.09, 8.14, 30.9], [2.79, 5.78, 30.14], [5.44, 2.03, 43.22], [5.44, 20.19, 41.64], [1.24, 2.01, 41.93], [1.24, 21.67, 42.04], [1.24, 18.7, 42.03], [5.43, 2.02, 40.44], [5.43, 20.19, 39.8], [5.43, 2.02, 38.3], [1.24, 20.19, 38.23], [1.24, 18.14, 38.35], [1.24, 0.44, 38.34], [5.43, 20.19, 36.76], [5.43, 2.02, 36.28], [5.49, 20.2, 34.74], [1.3, 1.99, 34.78], [1.24, 21.76, 34.87], [1.24, 18.6, 34.77], [5.48, 1.86, 33.32], [5.42, 20.34, 32.78], [5.55, 2.0, 31.37], [1.21, 20.15, 31.25], [1.27, 18.21, 31.67], [1.25, 0.43, 31.24], [5.42, 20.49, 29.75], [5.44, 16.56, 43.22], [5.44, 12.92, 41.64], [1.24, 16.55, 41.93], [1.24, 14.4, 42.04], [1.24, 11.43, 42.03], [5.43, 16.55, 40.44], [5.43, 12.92, 39.8], [5.43, 16.56, 38.3], [1.24, 12.92, 38.23], [1.24, 10.87, 38.35], [1.24, 14.98, 38.34], [5.43, 12.92, 36.76], [5.43, 16.56, 36.28], [5.36, 12.93, 34.73], [1.22, 16.52, 34.74], [1.23, 14.46, 34.78], [1.23, 11.39, 34.81], [5.43, 16.57, 33.24], [5.42, 12.9, 32.75], [5.4, 16.6, 31.22], [1.24, 13.04, 31.26], [1.32, 11.02, 31.32], [1.24, 15.04, 31.28], [5.36, 12.7, 29.94], [5.44, 9.3, 43.22], [5.44, 5.65, 41.64], [1.24, 9.28, 41.93], [1.24, 7.14, 42.04], [1.24, 4.17, 42.03], [5.43, 9.28, 40.44], [5.43, 5.65, 39.8], [5.43, 9.29, 38.3], [1.24, 5.65, 38.23], [1.24, 3.6, 38.35], [1.24, 7.71, 38.34], [5.43, 5.65, 36.76], [5.43, 9.29, 36.28], [5.53, 5.65, 34.75], [1.16, 9.35, 34.75], [1.25, 7.27, 34.75], [1.25, 4.04, 34.74], [5.44, 9.38, 33.17], [5.4, 5.67, 32.76], [5.57, 9.47, 31.08], [1.3, 5.86, 31.35], [1.25, 3.66, 31.35], [1.22, 7.78, 31.45], [0.02, 5.78, 29.78]], "relaxed_positions_A": [[1.09, 0.59, 7.18], [4.82, 9.71, 7.34], [2.11, 6.35, 8.98], [0.36, 2.21, 8.84], [2.85, 10.7, 8.66], [0.4, 8.13, 8.82], [1.54, 9.56, 10.26], [4.31, 6.88, 9.98], [4.02, 1.4, 10.0], [1.39, 4.14, 10.01], [5.53, 10.97, 11.45], [2.88, 8.11, 11.54], [5.54, 5.44, 11.41], [2.77, 2.78, 11.44], [4.19, 4.09, 12.78], [1.47, 1.36, 12.85], [1.33, 6.81, 12.85], [4.19, 9.54, 12.92], [2.8, 5.45, 14.25], [5.59, 2.73, 14.25], [2.8, 10.9, 14.25], [5.59, 8.18, 14.25], [1.4, 9.54, 15.58], [4.26, 6.81, 15.65], [4.12, 1.36, 15.65], [1.4, 4.09, 15.72], [5.59, 10.9, 17.05], [2.8, 8.18, 17.05], [5.59, 5.45, 17.05], [2.8, 2.73, 17.05], [4.19, 4.09, 18.37], [1.47, 1.36, 18.44], [1.33, 6.81, 18.44], [4.19, 9.54, 18.52], [2.8, 5.45, 19.84], [5.59, 2.73, 19.84], [2.8, 10.9, 19.84], [5.59, 8.18, 19.84], [1.4, 9.54, 21.17], [4.26, 6.81, 21.24], [4.12, 1.36, 21.24], [1.4, 4.09, 21.31], [5.59, 10.9, 22.64], [2.8, 8.18, 22.64], [5.59, 5.45, 22.64], [2.8, 2.73, 22.64], [4.19, 4.11, 24.02], [1.42, 1.42, 24.04], [1.34, 6.81, 24.09], [4.21, 9.5, 24.17], [2.84, 5.53, 25.56], [5.58, 2.77, 25.56], [2.82, 10.88, 25.52], [0.03, 8.16, 25.54], [1.09, 9.89, 26.82], [4.31, 6.88, 27.09], [4.02, 1.26, 26.86], [1.52, 4.07, 27.03], [5.4, 21.53, 28.12], [4.0, 8.59, 28.89], [5.5, 5.18, 28.31], [2.41, 2.27, 28.35], [4.4, 3.26, 29.23], [1.5, 8.69, 28.93], [1.09, 11.49, 7.18], [4.82, 20.61, 7.34], [2.11, 17.26, 8.98], [0.36, 13.11, 8.84], [2.85, 21.61, 8.66], [0.4, 19.03, 8.82], [1.54, 20.46, 10.26], [4.31, 17.78, 9.98], [4.02, 12.3, 10.0], [1.39, 15.04, 10.01], [5.53, 0.07, 11.45], [2.88, 19.01, 11.54], [5.54, 16.34, 11.41], [2.77, 13.68, 11.44], [4.19, 14.99, 12.78], [1.47, 12.26, 12.85], [1.33, 17.72, 12.85], [4.19, 20.44, 12.92], [2.8, 16.35, 14.25], [5.59, 13.63, 14.25], [2.8, 21.8, 14.25], [5.59, 19.08, 14.25], [1.4, 20.44, 15.58], [4.26, 17.72, 15.65], [4.12, 12.26, 15.65], [1.4, 14.99, 15.72], [5.59, 21.8, 17.05], [2.8, 19.08, 17.05], [5.59, 16.35, 17.05], [2.8, 13.63, 17.05], [4.19, 14.99, 18.37], [1.47, 12.26, 18.44], [1.33, 17.72, 18.44], [4.19, 20.44, 18.52], [2.8, 16.35, 19.84], [5.59, 13.63, 19.84], [2.8, 21.8, 19.84], [5.59, 19.08, 19.84], [1.4, 20.44, 21.17], [4.26, 17.72, 21.24], [4.12, 12.26, 21.24], [1.4, 14.99, 21.31], [5.59, 21.8, 22.64], [2.8, 19.08, 22.64], [5.59, 16.35, 22.64], [2.8, 13.63, 22.64], [4.22, 14.96, 23.97], [1.52, 12.17, 24.0], [1.32, 17.72, 24.0], [4.16, 20.5, 23.97], [2.8, 16.35, 25.38], [5.56, 13.43, 25.36], [2.78, 0.01, 25.33], [5.57, 19.18, 25.25], [1.39, 20.46, 26.62], [4.22, 17.92, 26.62], [4.08, 12.29, 26.93], [1.44, 14.79, 26.68], [4.96, 10.96, 28.77], [2.75, 19.16, 28.18], [0.11, 16.43, 27.6], [2.94, 13.88, 28.27], [4.19, 15.64, 29.09], [1.21, 17.6, 29.17], [2.7, 2.12, 43.2], [2.71, 20.28, 41.63], [4.1, 2.11, 41.92], [4.1, 21.77, 42.03], [4.1, 18.8, 42.02], [2.7, 2.11, 40.43], [2.7, 20.29, 39.79], [2.7, 2.12, 38.28], [4.1, 20.29, 38.22], [4.09, 18.23, 38.34], [4.09, 0.54, 38.33], [2.7, 20.28, 36.75], [2.7, 2.12, 36.27], [2.63, 20.3, 34.72], [4.04, 2.12, 34.75], [4.09, 21.85, 34.83], [4.1, 18.74, 34.73], [2.65, 1.87, 33.23], [2.74, 20.42, 32.74], [2.71, 2.11, 31.25], [4.15, 20.29, 31.24], [4.09, 18.26, 31.3], [4.09, 0.58, 31.17], [2.74, 20.23, 29.84], [2.7, 16.66, 43.2], [2.71, 13.02, 41.63], [4.1, 16.65, 41.92], [4.1, 14.5, 42.03], [4.1, 11.53, 42.02], [2.7, 16.65, 40.43], [2.7, 13.02, 39.79], [2.7, 16.65, 38.28], [4.1, 13.02, 38.22], [4.09, 10.96, 38.34], [4.09, 15.07, 38.33], [2.7, 13.02, 36.75], [2.7, 16.65, 36.27], [2.76, 13.01, 34.7], [4.08, 16.73, 34.74], [4.08, 14.64, 34.77], [4.06, 11.41, 34.78], [2.67, 16.7, 33.25], [2.59, 13.03, 32.76], [2.71, 16.69, 31.24], [4.14, 13.16, 31.31], [4.06, 11.09, 31.46], [4.01, 15.08, 31.7], [2.63, 13.16, 29.75], [2.7, 9.39, 43.2], [2.71, 5.75, 41.63], [4.1, 9.38, 41.92], [4.1, 7.23, 42.03], [4.1, 4.26, 42.02], [2.7, 9.38, 40.43], [2.7, 5.75, 39.79], [2.7, 9.39, 38.28], [4.1, 5.75, 38.22], [4.09, 3.7, 38.34], [4.09, 7.81, 38.33], [2.7, 5.75, 36.75], [2.7, 9.39, 36.27], [2.63, 5.74, 34.75], [4.16, 9.3, 34.73], [4.11, 7.3, 34.73], [4.11, 4.17, 34.78], [2.7, 9.38, 33.24], [2.86, 5.73, 32.69], [2.75, 9.58, 31.31], [4.17, 5.15, 31.18], [4.01, 3.5, 32.07], [4.17, 8.08, 30.98], [2.74, 5.79, 30.11], [5.5, 2.12, 43.2], [5.5, 20.28, 41.63], [1.3, 2.11, 41.92], [1.3, 21.77, 42.03], [1.3, 18.8, 42.02], [5.49, 2.11, 40.43], [5.49, 20.29, 39.79], [5.49, 2.12, 38.28], [1.3, 20.29, 38.22], [1.3, 18.23, 38.34], [1.3, 0.54, 38.33], [5.49, 20.28, 36.75], [5.49, 2.12, 36.27], [5.56, 20.29, 34.74], [1.35, 2.08, 34.76], [1.29, 21.87, 34.88], [1.29, 18.69, 34.78], [5.51, 2.0, 33.3], [5.47, 20.5, 32.78], [5.47, 2.09, 31.35], [1.27, 20.24, 31.26], [1.33, 18.34, 31.64], [1.28, 0.62, 31.24], [5.5, 20.61, 29.8], [5.5, 16.66, 43.2], [5.5, 13.02, 41.63], [1.3, 16.65, 41.92], [1.3, 14.5, 42.03], [1.3, 11.53, 42.02], [5.49, 16.65, 40.43], [5.49, 13.02, 39.79], [5.49, 16.65, 38.28], [1.3, 13.02, 38.22], [1.3, 10.96, 38.34], [1.3, 15.07, 38.33], [5.49, 13.02, 36.75], [5.49, 16.65, 36.27], [5.37, 13.02, 34.76], [1.3, 16.56, 34.74], [1.27, 14.58, 34.78], [1.29, 11.46, 34.8], [5.5, 16.67, 33.25], [5.55, 12.93, 32.81], [5.47, 16.67, 31.24], [1.17, 13.13, 31.24], [1.4, 11.09, 31.25], [1.33, 15.12, 31.28], [5.42, 12.64, 29.85], [5.5, 9.39, 43.2], [5.5, 5.75, 41.63], [1.3, 9.38, 41.92], [1.3, 7.23, 42.03], [1.3, 4.26, 42.02], [5.49, 9.38, 40.43], [5.49, 5.75, 39.79], [5.49, 9.39, 38.28], [1.3, 5.75, 38.22], [1.3, 3.7, 38.34], [1.3, 7.81, 38.33], [5.49, 5.75, 36.75], [5.49, 9.39, 36.27], [5.6, 5.74, 34.73], [1.25, 9.48, 34.74], [1.31, 7.38, 34.73], [1.31, 4.12, 34.71], [5.49, 9.49, 33.17], [5.42, 5.7, 32.66], [5.58, 9.55, 31.15], [1.4, 6.06, 31.47], [1.33, 3.59, 31.23], [1.32, 7.9, 31.55], [0.09, 5.77, 29.91]], "largest_force_eV_per_A": 0.053}, "notes_on_the_results": {"known_limit": "Against measurements of liquid metals on crystals with a gap, this method's works of separation did worse than predicting no change. They are those of ideal, clean faces, and can be many times the measured ones, above all on diamond, SiC and nitrides. Our DFT code often warns that a k-mesh, which is shifted off Γ, lacks the crystal's symmetry. For 107 bulk crystals with that warning, the HSE06 gaps were within 0.1 eV of VASP's. Its effect on the slabs is untested. ", "warnings": ["ZnSiAs₂'s bare levels, and so the dipole, are those of its partly filled plane, and may be far from a real surface's. So may the line-up, where the crystals hardly bond.", "The joined cell has rearranged, moving an atom of As in ZnSiAs₂ by 2.0 Å, and another search could end elsewhere.", "The crystals have begun to react or mix, and the values include that. These atoms have lost at least half of their shortest bonds to their own crystal, and are bonded to the other: 1 As of ZnSiAs₂ (from Si to Ta)."]}, "run_times": ["structure search with the learned potential PET-MAD and D3 (272 atoms): 662 s on 16 vCPUs (AMD EPYC).", "r²SCAN+rVV10 potentials and edges of a bulk crystal in our DFT code (8 atoms): 8 s on 16 vCPUs (AMD EPYC).", "HSE06 band edges of a bulk crystal in our DFT code (8 atoms): 18 s on 16 vCPUs (Intel Xeon).", "r²SCAN+rVV10 relaxation of a slab in our DFT code (272 atoms): 2,975 s on 60 vCPUs (AMD EPYC).", "r²SCAN+rVV10 single point of a slab in our DFT code (272 atoms): 429 s on 60 vCPUs (AMD EPYC).", "r²SCAN+rVV10 relaxation of a slab in our DFT code, 3 runs (128 to 144 atoms): 451 to 1,769 s each on 16 vCPUs (Intel Xeon).", "r²SCAN+rVV10 single point of a slab in our DFT code, 2 runs (128 to 144 atoms): 212 to 296 s each on 16 vCPUs (Intel Xeon)."]}